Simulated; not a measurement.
{"formula": "Y4Ni4Ga", "space_group": "C2/m", "property": "Bader charges", "method": {"name": "r²SCAN, with Bader's analysis of the density", "program": "our DFT code", "known_error": "In our tests on over 100 crystals, our DFT code's and VASP's mean charges of an element differed by 0.01 e in the median, and by about 0.3 e at most, in perchlorates, where our DFT code's match a calculation with all the electrons."}, "notes": ["Sites are numbered by element in the order of the structure's list, and are given only where an element's atoms differ by 0.05 e or more.", "A Bader charge is not an oxidation state: in a salt it's usually smaller, and in an alloy it also counts how the atoms share the space.", "Our own script averages the atoms' charges, and gives any maximum of the density on a bond between two like atoms of a non-metal or metalloid to those atoms.", "Electrons between the atoms, as in an electride, count as an atom's unless the density has a maximum there."], "values": {"mean_charges_e": {"Y": 1.49, "Ni": -1.32, "Ga": -0.67}, "charges_of_unlike_sites_e": {"Ni1": -1.54, "Ni2": -1.11}, "mean_basin_volumes_Å3": {"Y": 16.8, "Ni": 21.3, "Ga": 20.6}}, "structure": {"cell": {"a": 9.898, "b": 4.023, "c": 9.144, "beta": 108.34}, "sites": [["Y", "4i", 0.1076, 0, 0.3815], ["Y", "4i", 0.2392, 0, 0.8405], ["Ni", "4i", 0.4029, 0, 0.3784], ["Ni", "4i", 0.4633, 0, 0.1349], ["Ga", "2a", 0, 0, 0]], "relaxed_in": "r²SCAN", "starting_structure": "a guess, made by putting other elements into another crystal's structure, and relaxing or resizing it with learned potentials"}, "ground_state": {"method": "r²SCAN", "program": "our DFT code", "energy_above_hull_meV_per_atom": 13, "magnetic_order": "none"}, "run_times": {"this_property": ["Our DFT code, r²SCAN single point with Bader charges (9 atoms, 576 k-points): 22 s on 16 vCPUs (AMD EPYC)."]}}